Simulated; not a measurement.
{"material": "Cmc2₁ Mg₂PN₃(100) on F-43m ZnTe(110)", "family": "junctions of semiconductors and insulators", "design": {"substrate": "ZnTe", "film": "Mg2PN3", "fit": 1}, "method": "One abrupt interface between two stoichiometric slabs in vacuum, at 0 K, with the film strained to the substrate. Indices are on the axes of each space group's standard setting. Each crystal was relaxed beforehand in r²SCAN+rVV10 in VASP. The learned potential PET-MAD ranked its faces and endings, and with D3 chose the arrangement, and but for magnetic metals and some other magnets set the film's thinning and inner displacements and each slab's far face, which DFT holds as they are. r²SCAN+rVV10 in our DFT code (PAW, 480 eV, dipole correction) relaxed up to 6 Å on each side of the interface, and the same atoms of each slab alone, for up to three pairs of endings. The values are those of the pair with the highest work of separation less the cost of its two cuts, which is the potential's less what the bare slabs gain in DFT. Band edges are those of the unstrained bulk crystals in HSE06, plus any spin–orbit shift from r²SCAN in VASP, lined up by the atoms' potentials in each slab's middle, and followed to the interface along any field there.", "check_against_measurements": {"summary": "The valence offsets were compared with published measurements on 103 pairs, whatever face was measured, and the conduction offsets on 40, many of them derived from measured gaps. They were 0.91 and 0.93 eV off (root mean square). Half of the valence offsets were within 0.38 eV, but 19 missed by over 1 eV, and the worst by 3.9 eV. Sorted afterwards, those with a face that is said to be made neutral by a partly filled plane, or with a warning of a field, did no better than predicting no change, and those with a gap of over 6 eV were about 1.2 eV off. The work and the dipole are unchecked. About a fifth of the library was added after this comparison: most of its magnets, ordered alloys and semimetals, every crystal of over 24 atoms, and those with Pr, Nd or a noble gas.", "properties": {"valence offset": {"bar": "missed, with a mean error in a change of 0.92 eV, against a bar of 0.35 and 1.76 for predicting no change", "least_change_taken_as_resolved": "0.95 eV"}, "conduction offset": {"bar": "missed, with a mean error in a change of 0.70 eV, against a bar of 0.35 and 1.42 for predicting no change", "least_change_taken_as_resolved": "0.95 eV"}}}, "known_limit": "Our DFT code often warns that a k-mesh, which is shifted off Γ, lacks the crystal's symmetry. For 107 bulk crystals with that warning, the HSE06 gaps were within 0.1 eV of VASP's. Its effect on the slabs is untested.", "warnings": ["Nothing tests how far the two crystals would react in time, or whether this interface could be grown. Other faces, endings or oxygen contents can give very different values."], "caution": "Some of these results are doubtful; see the notes after them.", "substrate": {"formula": "ZnTe", "space_group": "F-43m", "lattice_lengths_A": [6.085, 6.085, 6.085], "face": "(110)", "cells_in_the_ending": 1, "outer_planes_before_relaxing": "ZnTe, ZnTe at 2.2 Å", "on_the_relaxed_bare_face": "each element's outermost atom lies at a depth of 0.0 Å for Te and 0.7 Å for Zn", "hse06_gap_eV": 2.03, "r2scan_rvv10_gap_without_spin_orbit_coupling_eV": 1.83, "spin_orbit_coupling_included": true, "bare_ionisation_energy_eV": 5.37, "bare_electron_affinity_eV": 3.34}, "film": {"formula": "Mg2PN3", "space_group": "Cmc2_1", "lattice_lengths_A": [9.699, 5.637, 4.687], "face": "(100)", "cells_in_the_ending": 1, "outer_planes_before_relaxing": "Mg₂N₂, P₂N₂ at 1.6 Å, Mg₂N₂ at 3.1 Å", "on_the_relaxed_bare_face": "each element's outermost atom lies at a depth of 0.0 Å for Mg, 0.1 Å for N and 1.5 Å for P", "note": "The lattice lengths are the unstrained crystal's, and the bare levels the strained film's.", "hse06_gap_eV": 5.15, "r2scan_rvv10_gap_without_spin_orbit_coupling_eV": 4.32, "spin_orbit_coupling_included": false, "bare_ionisation_energy_eV": 4.39, "bare_electron_affinity_eV": -0.76}, "fit": "4 cells of Mg₂PN₃(100) on 4 of ZnTe(110), with [01-1] along [1-1-2], in 104.7 Å² and 264 atoms; the film is strained by +1.8% and −2.7% in the plane and +0.4% along its normal", "values": {"valence_offset_eV": -0.01, "conduction_offset_eV": 3.1, "work_of_separation_J_per_m2": 0.41, "shortest_distance_across_A": 1.93, "interface_dipole_eV": -1.0, "alignment": "between types I and II, as the two valence edges are nearly level"}, "standard_errors": {}, "definitions": {"valence_offset_eV": "The film's valence edge less the substrate's.", "conduction_offset_eV": "The film's conduction edge less the substrate's.", "work_of_separation_J_per_m2": "The energy to part the interface into two relaxed slabs, with the film still strained.", "shortest_distance_across_A": "The shortest distance between an atom of the substrate and one of the film.", "interface_dipole_eV": "How far joining raises the film's levels against the substrate's, from where a common vacuum level puts them."}, "search": ["the learned potential PET-MAD, with D3's dispersion, relaxed 32 placings, and has a work of separation of 0.45 J/m² for this one", "ZnTe ends, before relaxing and in one cell of its face, in ZnTe, ZnTe at 2.2 Å", "Mg₂PN₃ ends, before relaxing and in one cell of its face, in Mg₂N₂, P₂N₂ at 1.6 Å, Mg₂N₂ at 3.1 Å"], "other_endings": [], "bonding": "shortest distance across 1.93 Å (N–Zn, the film's atom first); contacts within 1.17 times their covalent radii and 0.7 Å of both atoms' shortest: N–Zn 1.0 per nm² at 1.93 Å, Mg–Te 2.9 per nm² at 2.87–3.04 Å", "structure": {"cell_A": [[4.303, 6.085, 0.0], [-12.909, 6.085, 0.0], [0.0, 0.0, 51.2]], "symbols": "Zn Te Zn Te Zn Te Zn Te Zn Te Zn Te Zn Te Zn Te Zn Te Zn Te Zn Te Zn Te Zn Te Zn Te Zn Te Zn Te Zn Te Zn Te Zn Te Zn Te Zn Te Zn Te Zn Te Zn Te Zn Te Zn Te Zn Te Zn Te Zn Te Zn Te Zn Te Zn Te Zn Te Zn Te Zn Te Zn Te Mg Mg N N P P N N N N Mg Mg Mg Mg N N P P N N N N Mg Mg Mg Mg N N P P N N N N Mg Mg Mg Mg N N P P N N N N Mg Mg Mg Mg N N P P N N N N Mg Mg Mg Mg N N P P N N N N Mg Mg Mg Mg N N P P N N N N Mg Mg Mg Mg N N P P N N N N Mg Mg Mg Mg N N P P N N N N Mg Mg Mg Mg N N P P N N N N Mg Mg Mg Mg N N P P N N N N Mg Mg Mg Mg N N P P N N N N Mg Mg Mg Mg N N P P N N N N Mg Mg Mg Mg N N P P N N N N Mg Mg Mg Mg N N P P N N N N Mg Mg Mg Mg N N P P N N N N Mg Mg", "substrate_atoms": 72, "positions_from_the_learned_potential_A": [[-8.61, 5.62, 7.39], [-6.46, 10.49, 6.67], [-6.46, 9.14, 8.93], [-8.61, 7.61, 9.03], [-8.61, 12.16, 11.18], [-6.45, 10.63, 11.13], [-6.45, 9.13, 13.3], [-8.61, 7.61, 13.3], [-8.61, 6.09, 15.45], [-6.45, 10.65, 15.45], [-6.45, 9.13, 17.6], [-8.61, 7.61, 17.6], [-8.59, 6.07, 19.71], [-6.43, 10.62, 19.79], [-6.3, 9.1, 21.96], [-8.57, 7.66, 21.85], [-8.62, 5.74, 23.53], [-6.49, 10.57, 24.22], [-4.31, 5.62, 7.39], [-6.46, 4.4, 6.67], [-6.46, 3.06, 8.93], [-4.31, 7.61, 9.03], [-8.61, 6.07, 11.18], [-6.45, 4.55, 11.13], [-2.15, 9.13, 13.3], [-4.3, 7.61, 13.3], [-4.3, 6.09, 15.45], [-6.45, 4.56, 15.45], [-2.15, 9.13, 17.6], [-4.3, 7.61, 17.6], [-4.33, 6.22, 19.87], [-6.43, 4.58, 19.77], [-2.27, 9.08, 21.84], [-4.28, 7.49, 22.21], [-4.22, 5.49, 25.09], [-6.42, 4.54, 24.07], [-8.61, 11.7, 7.39], [2.15, 4.4, 6.67], [2.15, 3.06, 8.93], [-0.0, 1.53, 9.03], [0.0, 6.07, 11.18], [2.15, 4.55, 11.13], [2.15, 3.04, 13.3], [0.0, 1.52, 13.3], [0.0, 0.0, 15.45], [2.15, 4.56, 15.45], [2.15, 3.04, 17.6], [-0.0, 1.52, 17.6], [-8.57, 12.13, 19.68], [2.16, 4.58, 19.74], [-10.74, 9.1, 21.83], [-0.02, 1.58, 21.78], [-8.58, 11.8, 23.4], [2.16, 4.5, 24.04], [-0.01, 5.62, 7.39], [-2.15, 4.4, 6.67], [-2.15, 3.06, 8.93], [-0.0, 7.61, 9.03], [-4.3, 6.07, 11.18], [-2.15, 4.55, 11.13], [-2.15, 3.04, 13.3], [-0.0, 7.61, 13.3], [0.0, 6.09, 15.45], [-2.15, 4.56, 15.45], [-2.15, 3.04, 17.6], [-0.0, 7.61, 17.6], [-0.02, 6.06, 19.69], [-2.2, 4.6, 19.71], [-2.24, 3.01, 21.76], [-0.08, 7.61, 21.84], [-0.04, 5.67, 23.5], [-2.15, 4.27, 24.04], [-4.09, 5.32, 44.53], [-5.33, 2.56, 44.53], [-3.46, 3.35, 44.44], [-6.09, 5.03, 44.41], [-6.77, 4.5, 43.04], [-3.71, 7.81, 43.05], [-2.39, 8.88, 43.03], [-3.04, 6.27, 43.02], [-6.11, 5.03, 41.65], [-3.47, 3.37, 41.66], [-5.37, 2.59, 41.42], [-4.09, 5.38, 41.43], [-6.78, 4.61, 39.75], [-2.67, 3.35, 39.76], [-1.86, 8.71, 39.52], [-3.42, 5.79, 39.52], [-4.1, 5.25, 38.16], [-6.39, 7.06, 38.16], [-3.99, 3.55, 38.16], [-5.74, 5.51, 38.16], [-3.42, 5.79, 36.79], [-1.86, 8.7, 36.79], [-2.68, 3.35, 36.56], [-6.78, 4.61, 36.57], [-4.1, 5.37, 34.88], [-5.36, 2.59, 34.89], [-3.47, 3.38, 34.66], [-6.11, 5.03, 34.66], [-6.78, 4.49, 33.29], [-3.7, 7.82, 33.29], [-2.38, 8.88, 33.29], [-3.05, 6.27, 33.29], [-6.11, 5.03, 31.92], [-3.47, 3.38, 31.92], [-5.36, 2.59, 31.69], [-4.09, 5.38, 31.65], [-6.81, 4.65, 30.01], [-2.69, 3.36, 29.96], [-1.81, 8.75, 29.8], [-3.4, 5.81, 29.65], [-4.16, 5.28, 28.31], [-6.44, 7.07, 28.39], [-4.01, 3.59, 28.27], [-5.79, 5.5, 28.4], [-3.61, 5.96, 26.89], [-1.91, 8.56, 27.06], [-2.58, 3.2, 26.78], [-6.81, 4.5, 26.85], [-10.55, 8.36, 44.53], [-11.79, 5.6, 44.53], [-9.92, 6.39, 44.44], [0.37, 1.98, 44.41], [-0.31, 1.46, 43.04], [2.74, 4.77, 43.05], [4.06, 5.84, 43.03], [-9.49, 9.31, 43.02], [0.34, 1.99, 41.65], [-9.92, 6.41, 41.66], [-11.83, 5.63, 41.42], [-10.55, 8.42, 41.43], [-0.33, 1.57, 39.75], [-9.13, 6.39, 39.76], [-8.31, 11.75, 39.52], [-9.88, 8.83, 39.52], [-10.55, 8.29, 38.16], [0.07, 4.02, 38.16], [-10.45, 6.59, 38.16], [0.72, 2.47, 38.16], [-9.88, 8.83, 36.79], [-8.31, 11.75, 36.79], [-9.13, 6.39, 36.56], [-0.33, 1.57, 36.57], [-10.55, 8.41, 34.88], [-11.82, 5.63, 34.89], [-9.93, 6.42, 34.66], [0.34, 1.99, 34.66], [-0.33, 1.45, 33.29], [2.76, 4.78, 33.29], [4.08, 5.83, 33.29], [-9.5, 9.31, 33.29], [0.34, 1.99, 31.92], [-9.92, 6.42, 31.92], [-11.82, 5.63, 31.69], [-10.56, 8.41, 31.71], [-0.33, 1.61, 30.01], [-9.17, 6.38, 30.02], [-8.33, 11.75, 29.82], [-9.94, 8.82, 29.81], [-10.56, 8.28, 28.4], [0.02, 4.04, 28.43], [-10.5, 6.57, 28.43], [0.69, 2.48, 28.36], [-9.82, 8.76, 27.07], [-8.36, 11.61, 27.07], [-9.11, 6.42, 26.91], [-0.32, 1.38, 26.94], [1.29, 6.84, 44.53], [0.04, 4.08, 44.53], [1.92, 4.87, 44.44], [-0.71, 6.55, 44.41], [-1.39, 6.02, 43.04], [-2.64, 3.25, 43.05], [-1.31, 4.31, 43.03], [-1.96, 1.7, 43.02], [-0.74, 6.56, 41.65], [1.91, 4.89, 41.66], [0.01, 4.11, 41.42], [1.29, 6.9, 41.43], [-1.41, 6.13, 39.75], [2.7, 4.87, 39.76], [-0.78, 4.14, 39.52], [-2.35, 1.22, 39.52], [1.28, 6.77, 38.16], [-1.01, 8.58, 38.16], [1.39, 5.07, 38.16], [-0.36, 7.03, 38.16], [-2.35, 1.23, 36.79], [-0.78, 4.14, 36.79], [2.7, 4.87, 36.56], [-1.41, 6.13, 36.57], [1.28, 6.89, 34.88], [0.01, 4.11, 34.89], [1.91, 4.9, 34.66], [-0.73, 6.55, 34.66], [-1.41, 6.01, 33.29], [-2.62, 3.26, 33.29], [-1.3, 4.31, 33.29], [-1.97, 1.71, 33.29], [-0.74, 6.55, 31.92], [1.91, 4.9, 31.92], [0.03, 4.09, 31.72], [1.29, 6.9, 31.68], [-1.37, 6.1, 30.01], [2.69, 4.85, 30.02], [-0.75, 4.09, 29.86], [-2.35, 1.25, 29.78], [1.31, 6.77, 28.4], [-1.03, 8.57, 28.39], [1.37, 5.07, 28.44], [-0.34, 7.04, 28.45], [-2.32, 1.19, 27.03], [-0.9, 4.27, 27.15], [2.64, 4.75, 26.84], [-1.51, 6.25, 26.91], [-5.17, 9.88, 44.53], [-6.41, 7.12, 44.53], [-4.54, 7.91, 44.44], [-7.16, 9.59, 44.41], [-7.84, 9.06, 43.04], [-9.09, 6.29, 43.05], [-7.77, 7.36, 43.03], [-8.42, 4.74, 43.02], [-7.19, 9.6, 41.65], [-4.54, 7.93, 41.66], [-6.45, 7.15, 41.42], [-5.17, 9.94, 41.43], [-7.86, 9.18, 39.75], [-3.75, 7.91, 39.76], [-7.24, 7.18, 39.52], [-8.8, 4.27, 39.52], [-5.17, 9.81, 38.16], [-7.46, 11.62, 38.16], [-5.07, 8.11, 38.16], [-6.81, 10.07, 38.16], [-8.8, 4.27, 36.79], [-7.23, 7.18, 36.79], [-3.75, 7.91, 36.56], [-7.86, 9.17, 36.57], [-5.17, 9.94, 34.88], [-6.44, 7.15, 34.89], [-4.55, 7.95, 34.66], [-7.19, 9.59, 34.66], [-7.86, 9.05, 33.29], [-9.08, 6.3, 33.29], [-7.76, 7.35, 33.29], [-8.43, 4.75, 33.29], [-7.19, 9.59, 31.92], [-4.55, 7.94, 31.92], [-6.45, 7.15, 31.68], [-5.18, 9.93, 31.72], [-7.9, 9.14, 30.01], [-3.72, 7.94, 30.01], [-7.27, 7.13, 29.8], [-8.82, 4.27, 29.85], [-5.19, 9.82, 28.48], [-7.51, 11.58, 28.43], [-5.11, 8.12, 28.5], [-6.83, 10.05, 28.47], [-8.79, 4.23, 27.12], [-7.23, 7.22, 27.01], [-3.87, 8.12, 26.87], [-7.84, 9.22, 26.82]], "relaxed_positions_A": [[-8.61, 5.62, 7.39], [-6.46, 10.49, 6.67], [-6.46, 9.14, 8.93], [-8.61, 7.61, 9.03], [-8.61, 12.16, 11.18], [-6.45, 10.63, 11.13], [-6.45, 9.13, 13.3], [-8.61, 7.61, 13.3], [-8.61, 6.09, 15.45], [-6.45, 10.65, 15.45], [-6.45, 9.13, 17.6], [-8.61, 7.61, 17.6], [-8.59, 6.07, 19.72], [-6.43, 10.63, 19.77], [-6.28, 9.13, 21.97], [-8.56, 7.68, 21.84], [-8.62, 5.76, 23.52], [-6.46, 10.56, 24.21], [-4.31, 5.62, 7.39], [-6.46, 4.4, 6.67], [-6.46, 3.06, 8.93], [-4.31, 7.61, 9.03], [-8.61, 6.07, 11.18], [-6.45, 4.55, 11.13], [-2.15, 9.13, 13.3], [-4.3, 7.61, 13.3], [-4.3, 6.09, 15.45], [-6.45, 4.56, 15.45], [-2.15, 9.13, 17.6], [-4.3, 7.61, 17.6], [-4.33, 6.21, 19.87], [-6.43, 4.58, 19.75], [-2.27, 9.1, 21.87], [-4.28, 7.5, 22.15], [-4.24, 5.43, 25.17], [-6.43, 4.55, 24.06], [-8.61, 11.7, 7.39], [2.15, 4.4, 6.67], [2.15, 3.06, 8.93], [-0.0, 1.53, 9.03], [0.0, 6.07, 11.18], [2.15, 4.55, 11.13], [2.15, 3.04, 13.3], [0.0, 1.52, 13.3], [0.0, 0.0, 15.45], [2.15, 4.56, 15.45], [2.15, 3.04, 17.6], [0.0, 1.52, 17.6], [-8.57, 12.14, 19.71], [2.15, 4.57, 19.74], [-10.74, 9.11, 21.86], [-0.02, 1.58, 21.8], [-8.57, 11.78, 23.43], [2.15, 4.49, 24.05], [-0.01, 5.62, 7.39], [-2.15, 4.4, 6.67], [-2.15, 3.06, 8.93], [-0.0, 7.61, 9.03], [-4.3, 6.07, 11.18], [-2.15, 4.55, 11.13], [-2.15, 3.04, 13.3], [0.0, 7.61, 13.3], [0.0, 6.09, 15.45], [-2.15, 4.56, 15.45], [-2.15, 3.04, 17.6], [0.0, 7.61, 17.6], [-0.02, 6.06, 19.72], [-2.2, 4.6, 19.7], [-2.25, 3.04, 21.78], [-0.08, 7.61, 21.85], [-0.04, 5.68, 23.54], [-2.15, 4.28, 24.05], [-4.1, 5.31, 44.56], [-5.34, 2.55, 44.57], [-3.47, 3.34, 44.47], [-6.09, 5.02, 44.45], [-6.77, 4.49, 43.08], [-3.72, 7.8, 43.09], [-2.39, 8.87, 43.06], [-3.04, 6.26, 43.06], [-6.12, 5.03, 41.69], [-3.47, 3.36, 41.7], [-5.37, 2.58, 41.46], [-4.1, 5.37, 41.47], [-6.79, 4.6, 39.78], [-2.68, 3.34, 39.79], [-1.86, 8.7, 39.56], [-3.43, 5.78, 39.56], [-4.1, 5.24, 38.19], [-6.39, 7.05, 38.19], [-4.0, 3.54, 38.19], [-5.74, 5.5, 38.19], [-3.43, 5.78, 36.83], [-1.86, 8.7, 36.83], [-2.68, 3.34, 36.59], [-6.79, 4.6, 36.6], [-4.1, 5.36, 34.92], [-5.37, 2.58, 34.92], [-3.47, 3.37, 34.69], [-6.12, 5.02, 34.69], [-6.79, 4.48, 33.33], [-3.7, 7.81, 33.33], [-2.38, 8.87, 33.33], [-3.05, 6.26, 33.33], [-6.12, 5.02, 31.96], [-3.47, 3.37, 31.96], [-5.36, 2.58, 31.73], [-4.09, 5.38, 31.7], [-6.81, 4.64, 30.06], [-2.69, 3.34, 30.01], [-1.81, 8.74, 29.82], [-3.4, 5.8, 29.69], [-4.16, 5.26, 28.36], [-6.43, 7.05, 28.42], [-4.0, 3.58, 28.32], [-5.78, 5.48, 28.43], [-3.6, 5.93, 26.92], [-1.89, 8.57, 27.07], [-2.57, 3.18, 26.85], [-6.82, 4.51, 26.9], [-10.55, 8.35, 44.56], [-11.79, 5.59, 44.57], [-9.92, 6.38, 44.47], [0.36, 1.98, 44.45], [-0.32, 1.45, 43.08], [2.74, 4.76, 43.09], [4.06, 5.83, 43.06], [-9.5, 9.3, 43.06], [0.34, 1.98, 41.69], [-9.93, 6.4, 41.7], [-11.83, 5.62, 41.46], [-10.55, 8.41, 41.47], [-0.33, 1.56, 39.78], [-9.13, 6.38, 39.79], [-8.32, 11.74, 39.56], [-9.88, 8.82, 39.56], [-10.55, 8.28, 38.19], [0.06, 4.01, 38.19], [-10.45, 6.58, 38.19], [0.71, 2.46, 38.19], [-9.88, 8.82, 36.83], [-8.31, 11.74, 36.83], [-9.13, 6.38, 36.59], [-0.33, 1.56, 36.6], [-10.55, 8.41, 34.92], [-11.82, 5.62, 34.92], [-9.93, 6.42, 34.69], [0.34, 1.98, 34.69], [-0.33, 1.44, 33.33], [2.75, 4.77, 33.33], [4.07, 5.82, 33.33], [-9.51, 9.3, 33.33], [0.34, 1.98, 31.96], [-9.93, 6.41, 31.96], [-11.83, 5.62, 31.72], [-10.56, 8.4, 31.74], [-0.34, 1.6, 30.05], [-9.17, 6.37, 30.06], [-8.34, 11.73, 29.83], [-9.94, 8.81, 29.83], [-10.57, 8.27, 28.43], [0.02, 4.03, 28.45], [-10.5, 6.56, 28.46], [0.68, 2.46, 28.38], [-9.83, 8.73, 27.08], [-8.33, 11.6, 27.07], [-9.11, 6.4, 26.96], [-0.31, 1.36, 26.96], [1.28, 6.83, 44.56], [0.04, 4.07, 44.57], [1.91, 4.86, 44.47], [-0.71, 6.54, 44.45], [-1.39, 6.01, 43.08], [-2.64, 3.24, 43.09], [-1.32, 4.31, 43.06], [-1.97, 1.69, 43.06], [-0.74, 6.55, 41.69], [1.91, 4.88, 41.7], [0.0, 4.1, 41.46], [1.28, 6.89, 41.47], [-1.41, 6.12, 39.78], [2.7, 4.86, 39.79], [-0.79, 4.13, 39.56], [-2.35, 1.22, 39.56], [1.28, 6.76, 38.19], [-1.01, 8.57, 38.19], [1.38, 5.06, 38.19], [-0.36, 7.02, 38.19], [-2.35, 1.22, 36.83], [-0.78, 4.13, 36.83], [2.7, 4.86, 36.59], [-1.41, 6.12, 36.6], [1.28, 6.88, 34.92], [0.01, 4.1, 34.92], [1.9, 4.89, 34.69], [-0.74, 6.54, 34.69], [-1.41, 6.0, 33.33], [-2.63, 3.25, 33.33], [-1.31, 4.3, 33.33], [-1.98, 1.7, 33.33], [-0.74, 6.54, 31.96], [1.91, 4.89, 31.96], [0.03, 4.08, 31.75], [1.28, 6.89, 31.72], [-1.37, 6.09, 30.05], [2.69, 4.84, 30.06], [-0.75, 4.08, 29.87], [-2.35, 1.24, 29.81], [1.3, 6.75, 28.43], [-1.02, 8.56, 28.42], [1.37, 5.06, 28.46], [-0.34, 7.03, 28.47], [-2.32, 1.16, 27.06], [-0.88, 4.26, 27.15], [2.68, 4.74, 26.9], [-1.51, 6.23, 26.96], [-5.17, 9.87, 44.56], [-6.41, 7.11, 44.57], [-4.54, 7.9, 44.47], [-7.17, 9.58, 44.45], [-7.85, 9.05, 43.08], [-9.1, 6.28, 43.09], [-7.77, 7.35, 43.06], [-8.42, 4.74, 43.06], [-7.19, 9.59, 41.69], [-4.55, 7.92, 41.7], [-6.45, 7.14, 41.46], [-5.17, 9.93, 41.47], [-7.86, 9.17, 39.78], [-3.75, 7.9, 39.79], [-7.24, 7.18, 39.56], [-8.8, 4.26, 39.56], [-5.17, 9.81, 38.19], [-7.47, 11.61, 38.19], [-5.07, 8.11, 38.19], [-6.82, 10.07, 38.19], [-8.81, 4.26, 36.83], [-7.24, 7.17, 36.83], [-3.76, 7.9, 36.59], [-7.86, 9.17, 36.6], [-5.17, 9.93, 34.92], [-6.44, 7.14, 34.92], [-4.55, 7.94, 34.69], [-7.19, 9.58, 34.69], [-7.86, 9.04, 33.33], [-9.08, 6.29, 33.33], [-7.76, 7.35, 33.33], [-8.43, 4.74, 33.33], [-7.19, 9.58, 31.96], [-4.55, 7.94, 31.96], [-6.45, 7.14, 31.72], [-5.19, 9.93, 31.75], [-7.9, 9.13, 30.06], [-3.72, 7.93, 30.05], [-7.27, 7.12, 29.82], [-8.82, 4.26, 29.87], [-5.2, 9.8, 28.5], [-7.5, 11.57, 28.46], [-5.11, 8.1, 28.52], [-6.84, 10.03, 28.5], [-8.8, 4.21, 27.13], [-7.22, 7.18, 27.03], [-3.86, 8.11, 26.91], [-7.84, 9.18, 26.88]], "largest_force_eV_per_A": 0.038}, "notes_on_the_results": {"warnings": ["The joined cell has rearranged, moving an atom of Zn in ZnTe by 1.3 Å, and another search could end elsewhere."]}, "run_times": ["structure search with the learned potential PET-MAD and D3 (264 atoms): 601 s on 16 vCPUs (Intel Xeon).", "r²SCAN+rVV10 potentials and edges of a bulk crystal in our DFT code, 2 runs (2 to 12 atoms): 4 to 14 s each on 16 vCPUs (AMD EPYC, Intel Xeon).", "HSE06 band edges of a bulk crystal in our DFT code, 2 runs (2 to 12 atoms): 14 to 26 s each on 16 vCPUs (AMD EPYC, Intel Xeon).", "r²SCAN+rVV10 relaxation of a slab in our DFT code, 3 runs (72 to 264 atoms): 131 to 1,147 s each on 16 vCPUs (AMD EPYC, Intel Xeon).", "r²SCAN+rVV10 single point of a slab in our DFT code, 3 runs (72 to 264 atoms): 75 to 506 s each on 16 vCPUs (AMD EPYC)."]}